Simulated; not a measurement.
{"series": "Thermal ALD on NiAl(110) with AlH(CH3)2", "what_changes": "the metal's precursor", "about": "These values are gathered from the members' own records, and the series may have further members that aren't given here. A pair of members is compared in the methods that have both. The methods disagree on it if two put it in opposite orders, each by more than any stated margin, and it's otherwise too close to tell if one is within that margin. Signs are counted likewise. A percentage is null where the mean size is within the margin. Agreement between methods doesn't show that they're right.", "quantities": [{"quantity": "the lowest temperature at which the precursor by itself goes on depositing its metal, or a carbide, nitride, oxide or phosphide of it, in K", "methods_and_checks": ["Our own mean-field simulations of thermal ALD on one face of the film, every 25 °C from 50 to 650 °C, with rate constants from plane-wave DFT: rev-vdW-DF2's structures and vibrations, and each functional's single points. Doses are 10 Pa of the precursor for 2 s and 100 Pa of each co-reactant for 10 s. optB88-vdW is close kin to rev-vdW-DF2, and RPBE has no dispersion, which can give a molecule a false barrier to landing. The model has only the film's own surface and buries free carbon only where a quantity says so, so it can miss the decomposition that ends a real window. It assumes that by-products never return, so that an uphill cycle can run, that a dose of Si or B limits itself, and that just one layer of a compound film can react in a cycle, and mixes freely. It also assumes that H and a co-reactant's own species don't crowd the precursor's, though in DFT's layers they do. Many windows rest on that, so a note gives rev-vdW-DF2's value with shared crowding where it differs. Each cycle has its own list of steps, whose choice can change a carbon-bearing precursor's growth hundreds of times, and decide whether there is any. A full layer can jam, since a step's products need their whole size in it, which can give a false lack of growth. Growth can be very sensitive to those sizes: making one residue 7% smaller cut one cycle's a hundredfold, and giving fragments that differ only in H their own sizes, in place of one, moved some onsets by over 200 K, in several functionals alike. Growth counts as the film's where it's near its composition, the precursor doesn't go on depositing with its residues, and no one foreign solid stays favoured, with over one atom a nm² of its foreign elements on the face, through all the doses (in unlimited growth, the precursor's) of the last cycle, or of most of the last ones where they swing. One usually is after some dose, so a real film may be impure. Growth doesn't count as self-limited where a longer dose of the precursor, or of a co-reactant with Al or Zn, was found to raise the deposit steeply, to several layers. All four functionals put every checked deposition from a halide, a carbonyl or RuO4 too far uphill, by about half of its enthalpy's mean size, so a lack of growth, or etching, may be false even where they agree. This model missed our pass mark against published processes (70% of each outcome right, and temperatures within 50 K, better than guessing their median and 75% in order). So did an earlier version, whose cases guided its changes. It ran at its own doses, on flat faces, and is fitted to no case, but wasn't built blind to any. Growth counted, self-limited or not, at any temperature that the paper tried, unless one foreign solid stayed favoured. The figures are rev-vdW-DF2's. Its new cases are too few for a pass. Of 6 processes that grew the metal, it grew it in 3, but all of those are just old cases with one more dose. In 6 that grew an oxide or a nitride, it grew no metal, but nothing else either. For 7 precursors, its temperatures of decomposition were a mean 219 K from the published ones (42% of the absolute temperature; +162 K with its sign), or 120 K (23%; +40 K) if their carbon can become graphite, against 85 K for guessing their median. Many of the published ones are only upper bounds, and one is disputed. On the old cases, which are no test of the changes, it grew the metal in 19 of the 24 that did (RPBE in 4, and rev-vdW-DF2 in 2 if every adsorbate crowds every other), and wrongly in 3 of the 11 that didn't. It was off by 78 K (16%; +58 K) in 18 lowest reported temperatures of growth, against 47 K for guessing, and by 267 K (50%; +255 K) in 8 of decomposition, or 126 K (24%; +37 K) with graphite, against 86 K. Temperatures outside 50 to 650 °C count as those ends, and without graphite 9 of the 15 precursors didn't decompose below 650 °C. Most of the processes that grew the metal burn the ligands of Ru, Rh or Ir, and none confirms the model's growth from a chloride, or of a silicide or an aluminide. The model also missed our pass mark on published processes for Co, Cu, Ni, Pt, W and four nitrides, with no silicide or aluminide among them. They were listed beforehand, but the model was then changed after runs on closely related cycles, and a few weren't calculated. In rev-vdW-DF2 it grew the metal in 13 of 15 that did (7 if every adsorbate crowds every other, and 4 in RPBE), though two of those were only a Cu precursor's own decomposition. The count stayed at 13 until more of nitrogen's steps were added, which made it 14, but that came after these results had been seen, so the gain is no test. It grew the metal in just 2 of 12 more that had been set aside as poorer tests. It grew a conducting nitride in 2 of 10 that did, and only from 450 °C. Of 28 that gave an oxide, another nitride or nothing, it wrongly grew the conductor in 11 (4 with that crowding), and nothing in 14. With O₂ or O₃ as the only co-reactant, all 12 processes of Co, Cu, Ni and W really gave oxides, but it gave the metal in 7. It was off by a mean 122 K (23% of the absolute temperature; +89 K with its sign) in 11 lowest reported temperatures of growth, most of all on the nitrides, against 79 K for guessing their median. In 11 temperatures of decomposition, many only bounds and none on Cu or Ni, it was off by 264 K (51%; +264 K), or 135 K (26%; +84 K) with graphite, against 66 K. Those figures count as 650 °C the 2 that didn't grow below that, and the 7 that didn't decompose (1 with graphite)."], "members": [{"member": "Ni(CH2CHCH2)2", "note": "No temperature can be given in r²SCAN+rVV10 and RPBE. With shared crowding, 498 K. Any metal from the precursor by itself grows at this compound face's rates, though it would soon cover the face, so such growth may be false. The precursor's carbon has no sink in the model's main runs, so any that stays shuts the face, and limits the growth by assumption. A lack of deposition by the precursor alone, or a window's upper end, is therefore no sign that it's stable. In the other limit, if its carbon can also become graphite with no barrier, which may be too easy, the precursor alone first goes on depositing at 150 °C in rev-vdW-DF2. Only bare C atoms and chains become graphite, so any other fragments can jam the face, and delay that by over 100 K.", "rev-vdW-DF2": 548.0}, {"member": "Ni(CH2CHCH2)Cp", "note": "No temperature can be given in rev-vdW-DF2, r²SCAN+rVV10, optB88-vdW and RPBE. The precursor's carbon has no sink in the model's main runs, so any that stays shuts the face, and limits the growth by assumption. A lack of deposition by the precursor alone, or a window's upper end, is therefore no sign that it's stable. In the other limit, if its carbon can also become graphite with no barrier, which may be too easy, the precursor alone first goes on depositing at 400 °C in rev-vdW-DF2. Only bare C atoms and chains become graphite, so any other fragments can jam the face, and delay that by over 100 K."}, {"member": "Ni(CO)4", "note": "Perhaps lower in rev-vdW-DF2, optB88-vdW and RPBE. With shared crowding, 348 K. Any metal from the precursor by itself grows at this compound face's rates, though it would soon cover the face, so such growth may be false. The precursor's carbon has no sink in the model's main runs, so any that stays shuts the face, and limits the growth by assumption. A lack of deposition by the precursor alone, or a window's upper end, is therefore no sign that it's stable. In the other limit, if its carbon can also become graphite with no barrier, which may be too easy, the precursor alone first goes on depositing at 50 °C in rev-vdW-DF2. Only bare C atoms and chains become graphite, so any other fragments can jam the face, and delay that by over 100 K.", "rev-vdW-DF2": 323.0, "r²SCAN+rVV10": 348.0, "RPBE": 323.0}, {"member": "Ni(EtCp)2", "note": "No temperature can be given in RPBE. Any metal from the precursor by itself grows at this compound face's rates, though it would soon cover the face, so such growth may be false. The precursor's carbon has no sink in the model's main runs, so any that stays shuts the face, and limits the growth by assumption. A lack of deposition by the precursor alone, or a window's upper end, is therefore no sign that it's stable. In the other limit, if its carbon can also become graphite with no barrier, which may be too easy, the precursor alone first goes on depositing at 225 °C in rev-vdW-DF2. Only bare C atoms and chains become graphite, so any other fragments can jam the face, and delay that by over 100 K.", "rev-vdW-DF2": 498.0, "r²SCAN+rVV10": 773.0}, {"member": "Ni(Me-amd)2", "note": "Any metal from the precursor by itself grows at this compound face's rates, though it would soon cover the face, so such growth may be false. As the precursor lands, a ligand already lets go of much of its hold on the metal, so its binding includes that, and its first barriers aren't those of the whole molecule. Whether a search finds such a form is partly chance, and can make similar precursors' binding differ by over 2 eV. The precursor's carbon has no sink in the model's main runs, so any that stays shuts the face, and limits the growth by assumption. A lack of deposition by the precursor alone, or a window's upper end, is therefore no sign that it's stable. In the other limit, if its carbon can also become graphite with no barrier, which may be too easy, the precursor alone first goes on depositing at 75 °C in rev-vdW-DF2. Only bare C atoms and chains become graphite, so any other fragments can jam the face, and delay that by over 100 K.", "rev-vdW-DF2": 348.0, "r²SCAN+rVV10": 598.0, "RPBE": 473.0}, {"member": "Ni(PF3)4", "note": "None up to 923 K in rev-vdW-DF2, r²SCAN+rVV10, optB88-vdW and RPBE."}, {"member": "Ni(acac)2", "note": "No temperature can be given in rev-vdW-DF2, r²SCAN+rVV10, optB88-vdW and RPBE. The precursor's carbon has no sink in the model's main runs, so any that stays shuts the face, and limits the growth by assumption. A lack of deposition by the precursor alone, or a window's upper end, is therefore no sign that it's stable. In the other limit, if its carbon can also become graphite with no barrier, which may be too easy, the precursor alone still stops up to 650 °C in rev-vdW-DF2. Other residues, or fragments that don't reach bare C, can still shut the face, so that is no sign of stability either. Near or below the simulated amounts of O*, DFT's layers rebuild the face or react, so their saturation is unsure, and a real face may go on reacting."}, {"member": "Ni(dmap)2", "note": "No temperature can be given in RPBE. Any metal from the precursor by itself grows at this compound face's rates, though it would soon cover the face, so such growth may be false. The precursor's carbon has no sink in the model's main runs, so any that stays shuts the face, and limits the growth by assumption. A lack of deposition by the precursor alone, or a window's upper end, is therefore no sign that it's stable. In the other limit, if its carbon can also become graphite with no barrier, which may be too easy, the precursor alone first goes on depositing at 75 °C in rev-vdW-DF2. Only bare C atoms and chains become graphite, so any other fragments can jam the face, and delay that by over 100 K.", "rev-vdW-DF2": 348.0}, {"member": "Ni(iPr-amd)2", "note": "No temperature can be given in rev-vdW-DF2, r²SCAN+rVV10, optB88-vdW and RPBE. With shared crowding, 723 K. As the precursor lands, a ligand already lets go of much of its hold on the metal, so its binding includes that, and its first barriers aren't those of the whole molecule. Whether a search finds such a form is partly chance, and can make similar precursors' binding differ by over 2 eV. The precursor's carbon has no sink in the model's main runs, so any that stays shuts the face, and limits the growth by assumption. A lack of deposition by the precursor alone, or a window's upper end, is therefore no sign that it's stable. In the other limit, if its carbon can also become graphite with no barrier, which may be too easy, the precursor alone first goes on depositing at 450 °C in rev-vdW-DF2. Only bare C atoms and chains become graphite, so any other fragments can jam the face, and delay that by over 100 K."}, {"member": "Ni(iPr-dad)2", "note": "No temperature can be given in rev-vdW-DF2, r²SCAN+rVV10, optB88-vdW and RPBE. The precursor's carbon has no sink in the model's main runs, so any that stays shuts the face, and limits the growth by assumption. A lack of deposition by the precursor alone, or a window's upper end, is therefore no sign that it's stable. In the other limit, if its carbon can also become graphite with no barrier, which may be too easy, the precursor alone first goes on depositing at 500 °C in rev-vdW-DF2. Only bare C atoms and chains become graphite, so any other fragments can jam the face, and delay that by over 100 K."}, {"member": "Ni(tmeda)Cl2", "note": "No temperature can be given in rev-vdW-DF2, r²SCAN+rVV10, optB88-vdW and RPBE. With shared crowding, 798 K. The precursor's carbon has no sink in the model's main runs, so any that stays shuts the face, and limits the growth by assumption. A lack of deposition by the precursor alone, or a window's upper end, is therefore no sign that it's stable. In the other limit, if its carbon can also become graphite with no barrier, which may be too easy, the precursor alone first goes on depositing at 425 °C in rev-vdW-DF2. Only bare C atoms and chains become graphite, so any other fragments can jam the face, and delay that by over 100 K. Each functional takes free Ni(tmeda)Cl2 at its own lowest spin, with 0 unpaired electrons in rev-vdW-DF2, but 2 in r²SCAN+rVV10 and 2 in RPBE. On the face they all began from rev-vdW-DF2's spin, so one that favours another may bind it too weakly, by up to several tenths of an eV."}, {"member": "NiCl2", "note": "For this halide the functionals may err downhill. rev-vdW-DF2's enthalpy of NiCl2(g) → Ni(s) + Cl2(g) at 25 °C is 0.29 eV, 63% under CCSD(T)'s 0.78 (which uses the metal's measured sublimation), and optB88-vdW's is near it. So their growth, above all by the precursor alone, may be false or begin too cold. Any metal from the precursor by itself grows at this compound face's rates, though it would soon cover the face, so such growth may be false. In rev-vdW-DF2 NiCl2's dose is over 10,000 times its vapour pressure at 50 to 275 °C, so it would probably just condense there. The model doesn't let it, so any growth there may be false.", "rev-vdW-DF2": 623.0, "r²SCAN+rVV10": 923.0, "RPBE": 923.0}, {"member": "NiCp(NO)", "note": "No temperature can be given in rev-vdW-DF2, r²SCAN+rVV10, optB88-vdW and RPBE. The precursor's carbon has no sink in the model's main runs, so any that stays shuts the face, and limits the growth by assumption. A lack of deposition by the precursor alone, or a window's upper end, is therefore no sign that it's stable. In the other limit, if its carbon can also become graphite with no barrier, which may be too easy, the precursor alone still stops up to 650 °C in rev-vdW-DF2. Other residues, or fragments that don't reach bare C, can still shut the face, so that is no sign of stability either."}]}, {"quantity": "the lowest temperature at which one dose of the precursor by itself leaves a C atom a nm² in broken ligands, in K", "methods_and_checks": ["Our own mean-field simulations of thermal ALD on one face of the film, every 25 °C from 50 to 650 °C, with rate constants from plane-wave DFT: rev-vdW-DF2's structures and vibrations, and each functional's single points. Doses are 10 Pa of the precursor for 2 s and 100 Pa of each co-reactant for 10 s. optB88-vdW is close kin to rev-vdW-DF2, and RPBE has no dispersion, which can give a molecule a false barrier to landing. The model has only the film's own surface and buries free carbon only where a quantity says so, so it can miss the decomposition that ends a real window. It assumes that by-products never return, so that an uphill cycle can run, that a dose of Si or B limits itself, and that just one layer of a compound film can react in a cycle, and mixes freely. It also assumes that H and a co-reactant's own species don't crowd the precursor's, though in DFT's layers they do. Many windows rest on that, so a note gives rev-vdW-DF2's value with shared crowding where it differs. Each cycle has its own list of steps, whose choice can change a carbon-bearing precursor's growth hundreds of times, and decide whether there is any. A full layer can jam, since a step's products need their whole size in it, which can give a false lack of growth. Growth can be very sensitive to those sizes: making one residue 7% smaller cut one cycle's a hundredfold, and giving fragments that differ only in H their own sizes, in place of one, moved some onsets by over 200 K, in several functionals alike. Growth counts as the film's where it's near its composition, the precursor doesn't go on depositing with its residues, and no one foreign solid stays favoured, with over one atom a nm² of its foreign elements on the face, through all the doses (in unlimited growth, the precursor's) of the last cycle, or of most of the last ones where they swing. One usually is after some dose, so a real film may be impure. Growth doesn't count as self-limited where a longer dose of the precursor, or of a co-reactant with Al or Zn, was found to raise the deposit steeply, to several layers. All four functionals put every checked deposition from a halide, a carbonyl or RuO4 too far uphill, by about half of its enthalpy's mean size, so a lack of growth, or etching, may be false even where they agree. This model missed our pass mark against published processes (70% of each outcome right, and temperatures within 50 K, better than guessing their median and 75% in order). So did an earlier version, whose cases guided its changes. It ran at its own doses, on flat faces, and is fitted to no case, but wasn't built blind to any. Growth counted, self-limited or not, at any temperature that the paper tried, unless one foreign solid stayed favoured. The figures are rev-vdW-DF2's. Its new cases are too few for a pass. Of 6 processes that grew the metal, it grew it in 3, but all of those are just old cases with one more dose. In 6 that grew an oxide or a nitride, it grew no metal, but nothing else either. For 7 precursors, its temperatures of decomposition were a mean 219 K from the published ones (42% of the absolute temperature; +162 K with its sign), or 120 K (23%; +40 K) if their carbon can become graphite, against 85 K for guessing their median. Many of the published ones are only upper bounds, and one is disputed. On the old cases, which are no test of the changes, it grew the metal in 19 of the 24 that did (RPBE in 4, and rev-vdW-DF2 in 2 if every adsorbate crowds every other), and wrongly in 3 of the 11 that didn't. It was off by 78 K (16%; +58 K) in 18 lowest reported temperatures of growth, against 47 K for guessing, and by 267 K (50%; +255 K) in 8 of decomposition, or 126 K (24%; +37 K) with graphite, against 86 K. Temperatures outside 50 to 650 °C count as those ends, and without graphite 9 of the 15 precursors didn't decompose below 650 °C. Most of the processes that grew the metal burn the ligands of Ru, Rh or Ir, and none confirms the model's growth from a chloride, or of a silicide or an aluminide. The model also missed our pass mark on published processes for Co, Cu, Ni, Pt, W and four nitrides, with no silicide or aluminide among them. They were listed beforehand, but the model was then changed after runs on closely related cycles, and a few weren't calculated. In rev-vdW-DF2 it grew the metal in 13 of 15 that did (7 if every adsorbate crowds every other, and 4 in RPBE), though two of those were only a Cu precursor's own decomposition. The count stayed at 13 until more of nitrogen's steps were added, which made it 14, but that came after these results had been seen, so the gain is no test. It grew the metal in just 2 of 12 more that had been set aside as poorer tests. It grew a conducting nitride in 2 of 10 that did, and only from 450 °C. Of 28 that gave an oxide, another nitride or nothing, it wrongly grew the conductor in 11 (4 with that crowding), and nothing in 14. With O₂ or O₃ as the only co-reactant, all 12 processes of Co, Cu, Ni and W really gave oxides, but it gave the metal in 7. It was off by a mean 122 K (23% of the absolute temperature; +89 K with its sign) in 11 lowest reported temperatures of growth, most of all on the nitrides, against 79 K for guessing their median. In 11 temperatures of decomposition, many only bounds and none on Cu or Ni, it was off by 264 K (51%; +264 K), or 135 K (26%; +84 K) with graphite, against 66 K. Those figures count as 650 °C the 2 that didn't grow below that, and the 7 that didn't decompose (1 with graphite)."], "members": [{"member": "Ni(CH2CHCH2)2", "note": "None up to 923 K in RPBE. Perhaps lower in rev-vdW-DF2, r²SCAN+rVV10 and optB88-vdW. Any metal from the precursor by itself grows at this compound face's rates, though it would soon cover the face, so such growth may be false. The precursor's carbon has no sink in the model's main runs, so any that stays shuts the face, and limits the growth by assumption. A lack of deposition by the precursor alone, or a window's upper end, is therefore no sign that it's stable. In the other limit, if its carbon can also become graphite with no barrier, which may be too easy, the precursor alone first goes on depositing at 150 °C in rev-vdW-DF2. Only bare C atoms and chains become graphite, so any other fragments can jam the face, and delay that by over 100 K.", "rev-vdW-DF2": 323.0, "r²SCAN+rVV10": 323.0, "optB88-vdW": 323.0}, {"member": "Ni(CH2CHCH2)Cp", "note": "None up to 923 K in RPBE. Perhaps lower in r²SCAN+rVV10. The precursor's carbon has no sink in the model's main runs, so any that stays shuts the face, and limits the growth by assumption. A lack of deposition by the precursor alone, or a window's upper end, is therefore no sign that it's stable. In the other limit, if its carbon can also become graphite with no barrier, which may be too easy, the precursor alone first goes on depositing at 400 °C in rev-vdW-DF2. Only bare C atoms and chains become graphite, so any other fragments can jam the face, and delay that by over 100 K.", "rev-vdW-DF2": 423.0, "r²SCAN+rVV10": 323.0, "optB88-vdW": 473.0}, {"member": "Ni(CO)4", "note": "None up to 923 K in RPBE. With shared crowding, none. Any metal from the precursor by itself grows at this compound face's rates, though it would soon cover the face, so such growth may be false. The precursor's carbon has no sink in the model's main runs, so any that stays shuts the face, and limits the growth by assumption. A lack of deposition by the precursor alone, or a window's upper end, is therefore no sign that it's stable. In the other limit, if its carbon can also become graphite with no barrier, which may be too easy, the precursor alone first goes on depositing at 50 °C in rev-vdW-DF2. Only bare C atoms and chains become graphite, so any other fragments can jam the face, and delay that by over 100 K.", "rev-vdW-DF2": 748.0, "r²SCAN+rVV10": 673.0, "optB88-vdW": 823.0}, {"member": "Ni(EtCp)2", "note": "None up to 923 K in rev-vdW-DF2 and RPBE. Perhaps lower in r²SCAN+rVV10. Any metal from the precursor by itself grows at this compound face's rates, though it would soon cover the face, so such growth may be false. The precursor's carbon has no sink in the model's main runs, so any that stays shuts the face, and limits the growth by assumption. A lack of deposition by the precursor alone, or a window's upper end, is therefore no sign that it's stable. In the other limit, if its carbon can also become graphite with no barrier, which may be too easy, the precursor alone first goes on depositing at 225 °C in rev-vdW-DF2. Only bare C atoms and chains become graphite, so any other fragments can jam the face, and delay that by over 100 K.", "r²SCAN+rVV10": 323.0, "optB88-vdW": 498.0}, {"member": "Ni(Me-amd)2", "note": "None up to 923 K in RPBE. Perhaps lower in r²SCAN+rVV10. Any metal from the precursor by itself grows at this compound face's rates, though it would soon cover the face, so such growth may be false. As the precursor lands, a ligand already lets go of much of its hold on the metal, so its binding includes that, and its first barriers aren't those of the whole molecule. Whether a search finds such a form is partly chance, and can make similar precursors' binding differ by over 2 eV. The precursor's carbon has no sink in the model's main runs, so any that stays shuts the face, and limits the growth by assumption. A lack of deposition by the precursor alone, or a window's upper end, is therefore no sign that it's stable. In the other limit, if its carbon can also become graphite with no barrier, which may be too easy, the precursor alone first goes on depositing at 75 °C in rev-vdW-DF2. Only bare C atoms and chains become graphite, so any other fragments can jam the face, and delay that by over 100 K.", "rev-vdW-DF2": 348.0, "r²SCAN+rVV10": 323.0, "optB88-vdW": 398.0}, {"member": "Ni(acac)2", "note": "None up to 923 K in RPBE. Perhaps lower in rev-vdW-DF2, r²SCAN+rVV10 and optB88-vdW. The precursor's carbon has no sink in the model's main runs, so any that stays shuts the face, and limits the growth by assumption. A lack of deposition by the precursor alone, or a window's upper end, is therefore no sign that it's stable. In the other limit, if its carbon can also become graphite with no barrier, which may be too easy, the precursor alone still stops up to 650 °C in rev-vdW-DF2. Other residues, or fragments that don't reach bare C, can still shut the face, so that is no sign of stability either. Near or below the simulated amounts of O*, DFT's layers rebuild the face or react, so their saturation is unsure, and a real face may go on reacting.", "rev-vdW-DF2": 323.0, "r²SCAN+rVV10": 323.0, "optB88-vdW": 323.0}, {"member": "Ni(dmap)2", "note": "None up to 923 K in RPBE. With shared crowding, 423 K. Any metal from the precursor by itself grows at this compound face's rates, though it would soon cover the face, so such growth may be false. The precursor's carbon has no sink in the model's main runs, so any that stays shuts the face, and limits the growth by assumption. A lack of deposition by the precursor alone, or a window's upper end, is therefore no sign that it's stable. In the other limit, if its carbon can also become graphite with no barrier, which may be too easy, the precursor alone first goes on depositing at 75 °C in rev-vdW-DF2. Only bare C atoms and chains become graphite, so any other fragments can jam the face, and delay that by over 100 K.", "rev-vdW-DF2": 398.0, "r²SCAN+rVV10": 398.0}, {"member": "Ni(iPr-amd)2", "note": "None up to 923 K in RPBE. Perhaps lower in rev-vdW-DF2, r²SCAN+rVV10 and optB88-vdW. As the precursor lands, a ligand already lets go of much of its hold on the metal, so its binding includes that, and its first barriers aren't those of the whole molecule. Whether a search finds such a form is partly chance, and can make similar precursors' binding differ by over 2 eV. The precursor's carbon has no sink in the model's main runs, so any that stays shuts the face, and limits the growth by assumption. A lack of deposition by the precursor alone, or a window's upper end, is therefore no sign that it's stable. In the other limit, if its carbon can also become graphite with no barrier, which may be too easy, the precursor alone first goes on depositing at 450 °C in rev-vdW-DF2. Only bare C atoms and chains become graphite, so any other fragments can jam the face, and delay that by over 100 K.", "rev-vdW-DF2": 323.0, "r²SCAN+rVV10": 323.0, "optB88-vdW": 323.0}, {"member": "Ni(iPr-dad)2", "note": "None up to 923 K in RPBE. Perhaps lower in rev-vdW-DF2, r²SCAN+rVV10 and optB88-vdW. The precursor's carbon has no sink in the model's main runs, so any that stays shuts the face, and limits the growth by assumption. A lack of deposition by the precursor alone, or a window's upper end, is therefore no sign that it's stable. In the other limit, if its carbon can also become graphite with no barrier, which may be too easy, the precursor alone first goes on depositing at 500 °C in rev-vdW-DF2. Only bare C atoms and chains become graphite, so any other fragments can jam the face, and delay that by over 100 K.", "rev-vdW-DF2": 323.0, "r²SCAN+rVV10": 323.0, "optB88-vdW": 323.0}, {"member": "Ni(tmeda)Cl2", "note": "With shared crowding, 598 K. The precursor's carbon has no sink in the model's main runs, so any that stays shuts the face, and limits the growth by assumption. A lack of deposition by the precursor alone, or a window's upper end, is therefore no sign that it's stable. In the other limit, if its carbon can also become graphite with no barrier, which may be too easy, the precursor alone first goes on depositing at 425 °C in rev-vdW-DF2. Only bare C atoms and chains become graphite, so any other fragments can jam the face, and delay that by over 100 K. Each functional takes free Ni(tmeda)Cl2 at its own lowest spin, with 0 unpaired electrons in rev-vdW-DF2, but 2 in r²SCAN+rVV10 and 2 in RPBE. On the face they all began from rev-vdW-DF2's spin, so one that favours another may bind it too weakly, by up to several tenths of an eV.", "r²SCAN+rVV10": 348.0, "optB88-vdW": 648.0, "RPBE": 898.0}, {"member": "NiCp(NO)", "note": "The precursor's carbon has no sink in the model's main runs, so any that stays shuts the face, and limits the growth by assumption. A lack of deposition by the precursor alone, or a window's upper end, is therefore no sign that it's stable. In the other limit, if its carbon can also become graphite with no barrier, which may be too easy, the precursor alone still stops up to 650 °C in rev-vdW-DF2. Other residues, or fragments that don't reach bare C, can still shut the face, so that is no sign of stability either.", "rev-vdW-DF2": 598.0, "r²SCAN+rVV10": 623.0, "optB88-vdW": 598.0, "RPBE": 698.0}]}, {"quantity": "the lowest temperature at which the precursor by itself goes on depositing if its carbon can also become graphite with no barrier, in K", "methods_and_checks": ["Our own mean-field simulations of thermal ALD on one face of the film, every 25 °C from 50 to 650 °C, with rate constants from plane-wave DFT: rev-vdW-DF2's structures and vibrations, and each functional's single points. Doses are 10 Pa of the precursor for 2 s and 100 Pa of each co-reactant for 10 s. optB88-vdW is close kin to rev-vdW-DF2, and RPBE has no dispersion, which can give a molecule a false barrier to landing. The model has only the film's own surface and buries free carbon only where a quantity says so, so it can miss the decomposition that ends a real window. It assumes that by-products never return, so that an uphill cycle can run, that a dose of Si or B limits itself, and that just one layer of a compound film can react in a cycle, and mixes freely. It also assumes that H and a co-reactant's own species don't crowd the precursor's, though in DFT's layers they do. Many windows rest on that, so a note gives rev-vdW-DF2's value with shared crowding where it differs. Each cycle has its own list of steps, whose choice can change a carbon-bearing precursor's growth hundreds of times, and decide whether there is any. A full layer can jam, since a step's products need their whole size in it, which can give a false lack of growth. Growth can be very sensitive to those sizes: making one residue 7% smaller cut one cycle's a hundredfold, and giving fragments that differ only in H their own sizes, in place of one, moved some onsets by over 200 K, in several functionals alike. Growth counts as the film's where it's near its composition, the precursor doesn't go on depositing with its residues, and no one foreign solid stays favoured, with over one atom a nm² of its foreign elements on the face, through all the doses (in unlimited growth, the precursor's) of the last cycle, or of most of the last ones where they swing. One usually is after some dose, so a real film may be impure. Growth doesn't count as self-limited where a longer dose of the precursor, or of a co-reactant with Al or Zn, was found to raise the deposit steeply, to several layers. All four functionals put every checked deposition from a halide, a carbonyl or RuO4 too far uphill, by about half of its enthalpy's mean size, so a lack of growth, or etching, may be false even where they agree. This model missed our pass mark against published processes (70% of each outcome right, and temperatures within 50 K, better than guessing their median and 75% in order). So did an earlier version, whose cases guided its changes. It ran at its own doses, on flat faces, and is fitted to no case, but wasn't built blind to any. Growth counted, self-limited or not, at any temperature that the paper tried, unless one foreign solid stayed favoured. The figures are rev-vdW-DF2's. Its new cases are too few for a pass. Of 6 processes that grew the metal, it grew it in 3, but all of those are just old cases with one more dose. In 6 that grew an oxide or a nitride, it grew no metal, but nothing else either. For 7 precursors, its temperatures of decomposition were a mean 219 K from the published ones (42% of the absolute temperature; +162 K with its sign), or 120 K (23%; +40 K) if their carbon can become graphite, against 85 K for guessing their median. Many of the published ones are only upper bounds, and one is disputed. On the old cases, which are no test of the changes, it grew the metal in 19 of the 24 that did (RPBE in 4, and rev-vdW-DF2 in 2 if every adsorbate crowds every other), and wrongly in 3 of the 11 that didn't. It was off by 78 K (16%; +58 K) in 18 lowest reported temperatures of growth, against 47 K for guessing, and by 267 K (50%; +255 K) in 8 of decomposition, or 126 K (24%; +37 K) with graphite, against 86 K. Temperatures outside 50 to 650 °C count as those ends, and without graphite 9 of the 15 precursors didn't decompose below 650 °C. Most of the processes that grew the metal burn the ligands of Ru, Rh or Ir, and none confirms the model's growth from a chloride, or of a silicide or an aluminide. The model also missed our pass mark on published processes for Co, Cu, Ni, Pt, W and four nitrides, with no silicide or aluminide among them. They were listed beforehand, but the model was then changed after runs on closely related cycles, and a few weren't calculated. In rev-vdW-DF2 it grew the metal in 13 of 15 that did (7 if every adsorbate crowds every other, and 4 in RPBE), though two of those were only a Cu precursor's own decomposition. The count stayed at 13 until more of nitrogen's steps were added, which made it 14, but that came after these results had been seen, so the gain is no test. It grew the metal in just 2 of 12 more that had been set aside as poorer tests. It grew a conducting nitride in 2 of 10 that did, and only from 450 °C. Of 28 that gave an oxide, another nitride or nothing, it wrongly grew the conductor in 11 (4 with that crowding), and nothing in 14. With O₂ or O₃ as the only co-reactant, all 12 processes of Co, Cu, Ni and W really gave oxides, but it gave the metal in 7. It was off by a mean 122 K (23% of the absolute temperature; +89 K with its sign) in 11 lowest reported temperatures of growth, most of all on the nitrides, against 79 K for guessing their median. In 11 temperatures of decomposition, many only bounds and none on Cu or Ni, it was off by 264 K (51%; +264 K), or 135 K (26%; +84 K) with graphite, against 66 K. Those figures count as 650 °C the 2 that didn't grow below that, and the 7 that didn't decompose (1 with graphite)."], "members": [{"member": "Ni(CH2CHCH2)2", "note": "No temperature can be given in RPBE. Any metal from the precursor by itself grows at this compound face's rates, though it would soon cover the face, so such growth may be false. The precursor's carbon has no sink in the model's main runs, so any that stays shuts the face, and limits the growth by assumption. A lack of deposition by the precursor alone, or a window's upper end, is therefore no sign that it's stable. In the other limit, if its carbon can also become graphite with no barrier, which may be too easy, the precursor alone first goes on depositing at 150 °C in rev-vdW-DF2. Only bare C atoms and chains become graphite, so any other fragments can jam the face, and delay that by over 100 K.", "rev-vdW-DF2": 423.0, "r²SCAN+rVV10": 423.0}, {"member": "Ni(CH2CHCH2)Cp", "note": "No temperature can be given in RPBE. The precursor's carbon has no sink in the model's main runs, so any that stays shuts the face, and limits the growth by assumption. A lack of deposition by the precursor alone, or a window's upper end, is therefore no sign that it's stable. In the other limit, if its carbon can also become graphite with no barrier, which may be too easy, the precursor alone first goes on depositing at 400 °C in rev-vdW-DF2. Only bare C atoms and chains become graphite, so any other fragments can jam the face, and delay that by over 100 K.", "rev-vdW-DF2": 673.0, "r²SCAN+rVV10": 648.0, "optB88-vdW": 698.0}, {"member": "Ni(CO)4", "note": "Perhaps lower in rev-vdW-DF2, optB88-vdW and RPBE. With shared crowding, 348 K. Any metal from the precursor by itself grows at this compound face's rates, though it would soon cover the face, so such growth may be false. The precursor's carbon has no sink in the model's main runs, so any that stays shuts the face, and limits the growth by assumption. A lack of deposition by the precursor alone, or a window's upper end, is therefore no sign that it's stable. In the other limit, if its carbon can also become graphite with no barrier, which may be too easy, the precursor alone first goes on depositing at 50 °C in rev-vdW-DF2. Only bare C atoms and chains become graphite, so any other fragments can jam the face, and delay that by over 100 K.", "rev-vdW-DF2": 323.0, "r²SCAN+rVV10": 348.0, "optB88-vdW": 323.0, "RPBE": 323.0}, {"member": "Ni(EtCp)2", "note": "No temperature can be given in RPBE. Any metal from the precursor by itself grows at this compound face's rates, though it would soon cover the face, so such growth may be false. The precursor's carbon has no sink in the model's main runs, so any that stays shuts the face, and limits the growth by assumption. A lack of deposition by the precursor alone, or a window's upper end, is therefore no sign that it's stable. In the other limit, if its carbon can also become graphite with no barrier, which may be too easy, the precursor alone first goes on depositing at 225 °C in rev-vdW-DF2. Only bare C atoms and chains become graphite, so any other fragments can jam the face, and delay that by over 100 K.", "rev-vdW-DF2": 498.0, "r²SCAN+rVV10": 623.0, "optB88-vdW": 523.0}, {"member": "Ni(Me-amd)2", "note": "Any metal from the precursor by itself grows at this compound face's rates, though it would soon cover the face, so such growth may be false. As the precursor lands, a ligand already lets go of much of its hold on the metal, so its binding includes that, and its first barriers aren't those of the whole molecule. Whether a search finds such a form is partly chance, and can make similar precursors' binding differ by over 2 eV. The precursor's carbon has no sink in the model's main runs, so any that stays shuts the face, and limits the growth by assumption. A lack of deposition by the precursor alone, or a window's upper end, is therefore no sign that it's stable. In the other limit, if its carbon can also become graphite with no barrier, which may be too easy, the precursor alone first goes on depositing at 75 °C in rev-vdW-DF2. Only bare C atoms and chains become graphite, so any other fragments can jam the face, and delay that by over 100 K.", "rev-vdW-DF2": 348.0, "r²SCAN+rVV10": 598.0, "optB88-vdW": 398.0, "RPBE": 473.0}, {"member": "Ni(acac)2", "note": "No temperature can be given in rev-vdW-DF2, r²SCAN+rVV10, optB88-vdW and RPBE. The precursor's carbon has no sink in the model's main runs, so any that stays shuts the face, and limits the growth by assumption. A lack of deposition by the precursor alone, or a window's upper end, is therefore no sign that it's stable. In the other limit, if its carbon can also become graphite with no barrier, which may be too easy, the precursor alone still stops up to 650 °C in rev-vdW-DF2. Other residues, or fragments that don't reach bare C, can still shut the face, so that is no sign of stability either. Near or below the simulated amounts of O*, DFT's layers rebuild the face or react, so their saturation is unsure, and a real face may go on reacting."}, {"member": "Ni(dmap)2", "note": "No temperature can be given in RPBE. Any metal from the precursor by itself grows at this compound face's rates, though it would soon cover the face, so such growth may be false. The precursor's carbon has no sink in the model's main runs, so any that stays shuts the face, and limits the growth by assumption. A lack of deposition by the precursor alone, or a window's upper end, is therefore no sign that it's stable. In the other limit, if its carbon can also become graphite with no barrier, which may be too easy, the precursor alone first goes on depositing at 75 °C in rev-vdW-DF2. Only bare C atoms and chains become graphite, so any other fragments can jam the face, and delay that by over 100 K.", "rev-vdW-DF2": 348.0, "optB88-vdW": 398.0}, {"member": "Ni(iPr-amd)2", "note": "No temperature can be given in RPBE. As the precursor lands, a ligand already lets go of much of its hold on the metal, so its binding includes that, and its first barriers aren't those of the whole molecule. Whether a search finds such a form is partly chance, and can make similar precursors' binding differ by over 2 eV. The precursor's carbon has no sink in the model's main runs, so any that stays shuts the face, and limits the growth by assumption. A lack of deposition by the precursor alone, or a window's upper end, is therefore no sign that it's stable. In the other limit, if its carbon can also become graphite with no barrier, which may be too easy, the precursor alone first goes on depositing at 450 °C in rev-vdW-DF2. Only bare C atoms and chains become graphite, so any other fragments can jam the face, and delay that by over 100 K.", "rev-vdW-DF2": 723.0, "r²SCAN+rVV10": 798.0, "optB88-vdW": 748.0}, {"member": "Ni(iPr-dad)2", "note": "No temperature can be given in RPBE. The precursor's carbon has no sink in the model's main runs, so any that stays shuts the face, and limits the growth by assumption. A lack of deposition by the precursor alone, or a window's upper end, is therefore no sign that it's stable. In the other limit, if its carbon can also become graphite with no barrier, which may be too easy, the precursor alone first goes on depositing at 500 °C in rev-vdW-DF2. Only bare C atoms and chains become graphite, so any other fragments can jam the face, and delay that by over 100 K.", "rev-vdW-DF2": 773.0, "r²SCAN+rVV10": 848.0, "optB88-vdW": 798.0}, {"member": "Ni(tmeda)Cl2", "note": "With shared crowding, 723 K. The precursor's carbon has no sink in the model's main runs, so any that stays shuts the face, and limits the growth by assumption. A lack of deposition by the precursor alone, or a window's upper end, is therefore no sign that it's stable. In the other limit, if its carbon can also become graphite with no barrier, which may be too easy, the precursor alone first goes on depositing at 425 °C in rev-vdW-DF2. Only bare C atoms and chains become graphite, so any other fragments can jam the face, and delay that by over 100 K. Each functional takes free Ni(tmeda)Cl2 at its own lowest spin, with 0 unpaired electrons in rev-vdW-DF2, but 2 in r²SCAN+rVV10 and 2 in RPBE. On the face they all began from rev-vdW-DF2's spin, so one that favours another may bind it too weakly, by up to several tenths of an eV.", "rev-vdW-DF2": 698.0, "r²SCAN+rVV10": 773.0, "optB88-vdW": 698.0, "RPBE": 873.0}, {"member": "NiCp(NO)", "note": "No temperature can be given in rev-vdW-DF2, r²SCAN+rVV10, optB88-vdW and RPBE. The precursor's carbon has no sink in the model's main runs, so any that stays shuts the face, and limits the growth by assumption. A lack of deposition by the precursor alone, or a window's upper end, is therefore no sign that it's stable. In the other limit, if its carbon can also become graphite with no barrier, which may be too easy, the precursor alone still stops up to 650 °C in rev-vdW-DF2. Other residues, or fragments that don't reach bare C, can still shut the face, so that is no sign of stability either."}]}, {"quantity": "the width of the film's window of self-limited growth up to 400 °C, in K (25 for each temperature in it)", "methods_and_checks": ["Our own mean-field simulations of thermal ALD on one face of the film, every 25 °C from 50 to 650 °C, with rate constants from plane-wave DFT: rev-vdW-DF2's structures and vibrations, and each functional's single points. Doses are 10 Pa of the precursor for 2 s and 100 Pa of each co-reactant for 10 s. optB88-vdW is close kin to rev-vdW-DF2, and RPBE has no dispersion, which can give a molecule a false barrier to landing. The model has only the film's own surface and buries free carbon only where a quantity says so, so it can miss the decomposition that ends a real window. It assumes that by-products never return, so that an uphill cycle can run, that a dose of Si or B limits itself, and that just one layer of a compound film can react in a cycle, and mixes freely. It also assumes that H and a co-reactant's own species don't crowd the precursor's, though in DFT's layers they do. Many windows rest on that, so a note gives rev-vdW-DF2's value with shared crowding where it differs. Each cycle has its own list of steps, whose choice can change a carbon-bearing precursor's growth hundreds of times, and decide whether there is any. A full layer can jam, since a step's products need their whole size in it, which can give a false lack of growth. Growth can be very sensitive to those sizes: making one residue 7% smaller cut one cycle's a hundredfold, and giving fragments that differ only in H their own sizes, in place of one, moved some onsets by over 200 K, in several functionals alike. Growth counts as the film's where it's near its composition, the precursor doesn't go on depositing with its residues, and no one foreign solid stays favoured, with over one atom a nm² of its foreign elements on the face, through all the doses (in unlimited growth, the precursor's) of the last cycle, or of most of the last ones where they swing. One usually is after some dose, so a real film may be impure. Growth doesn't count as self-limited where a longer dose of the precursor, or of a co-reactant with Al or Zn, was found to raise the deposit steeply, to several layers. All four functionals put every checked deposition from a halide, a carbonyl or RuO4 too far uphill, by about half of its enthalpy's mean size, so a lack of growth, or etching, may be false even where they agree. This model missed our pass mark against published processes (70% of each outcome right, and temperatures within 50 K, better than guessing their median and 75% in order). So did an earlier version, whose cases guided its changes. It ran at its own doses, on flat faces, and is fitted to no case, but wasn't built blind to any. Growth counted, self-limited or not, at any temperature that the paper tried, unless one foreign solid stayed favoured. The figures are rev-vdW-DF2's. Its new cases are too few for a pass. Of 6 processes that grew the metal, it grew it in 3, but all of those are just old cases with one more dose. In 6 that grew an oxide or a nitride, it grew no metal, but nothing else either. For 7 precursors, its temperatures of decomposition were a mean 219 K from the published ones (42% of the absolute temperature; +162 K with its sign), or 120 K (23%; +40 K) if their carbon can become graphite, against 85 K for guessing their median. Many of the published ones are only upper bounds, and one is disputed. On the old cases, which are no test of the changes, it grew the metal in 19 of the 24 that did (RPBE in 4, and rev-vdW-DF2 in 2 if every adsorbate crowds every other), and wrongly in 3 of the 11 that didn't. It was off by 78 K (16%; +58 K) in 18 lowest reported temperatures of growth, against 47 K for guessing, and by 267 K (50%; +255 K) in 8 of decomposition, or 126 K (24%; +37 K) with graphite, against 86 K. Temperatures outside 50 to 650 °C count as those ends, and without graphite 9 of the 15 precursors didn't decompose below 650 °C. Most of the processes that grew the metal burn the ligands of Ru, Rh or Ir, and none confirms the model's growth from a chloride, or of a silicide or an aluminide. The model also missed our pass mark on published processes for Co, Cu, Ni, Pt, W and four nitrides, with no silicide or aluminide among them. They were listed beforehand, but the model was then changed after runs on closely related cycles, and a few weren't calculated. In rev-vdW-DF2 it grew the metal in 13 of 15 that did (7 if every adsorbate crowds every other, and 4 in RPBE), though two of those were only a Cu precursor's own decomposition. The count stayed at 13 until more of nitrogen's steps were added, which made it 14, but that came after these results had been seen, so the gain is no test. It grew the metal in just 2 of 12 more that had been set aside as poorer tests. It grew a conducting nitride in 2 of 10 that did, and only from 450 °C. Of 28 that gave an oxide, another nitride or nothing, it wrongly grew the conductor in 11 (4 with that crowding), and nothing in 14. With O₂ or O₃ as the only co-reactant, all 12 processes of Co, Cu, Ni and W really gave oxides, but it gave the metal in 7. It was off by a mean 122 K (23% of the absolute temperature; +89 K with its sign) in 11 lowest reported temperatures of growth, most of all on the nitrides, against 79 K for guessing their median. In 11 temperatures of decomposition, many only bounds and none on Cu or Ni, it was off by 264 K (51%; +264 K), or 135 K (26%; +84 K) with graphite, against 66 K. Those figures count as 650 °C the 2 that didn't grow below that, and the 7 that didn't decompose (1 with graphite)."], "members": [{"member": "Ni(CH2CHCH2)2", "note": "Any metal from the precursor by itself grows at this compound face's rates, though it would soon cover the face, so such growth may be false. The precursor's carbon has no sink in the model's main runs, so any that stays shuts the face, and limits the growth by assumption. A lack of deposition by the precursor alone, or a window's upper end, is therefore no sign that it's stable. In the other limit, if its carbon can also become graphite with no barrier, which may be too easy, the precursor alone first goes on depositing at 150 °C in rev-vdW-DF2. Only bare C atoms and chains become graphite, so any other fragments can jam the face, and delay that by over 100 K. Near or below the simulated amounts of Al(CH3)*, DFT's layers rebuild the face or react, so their saturation is unsure, and a real face may go on reacting.", "rev-vdW-DF2": 0.0, "r²SCAN+rVV10": 0.0, "optB88-vdW": 0.0, "RPBE": 0.0}, {"member": "Ni(CH2CHCH2)Cp", "note": "The precursor's carbon has no sink in the model's main runs, so any that stays shuts the face, and limits the growth by assumption. A lack of deposition by the precursor alone, or a window's upper end, is therefore no sign that it's stable. In the other limit, if its carbon can also become graphite with no barrier, which may be too easy, the precursor alone first goes on depositing at 400 °C in rev-vdW-DF2. Only bare C atoms and chains become graphite, so any other fragments can jam the face, and delay that by over 100 K. Near or below the simulated amounts of Al(CH3)*, DFT's layers rebuild the face or react, so their saturation is unsure, and a real face may go on reacting.", "rev-vdW-DF2": 0.0, "r²SCAN+rVV10": 0.0, "optB88-vdW": 0.0, "RPBE": 0.0}, {"member": "Ni(CO)4", "note": "Any metal from the precursor by itself grows at this compound face's rates, though it would soon cover the face, so such growth may be false. The precursor's carbon has no sink in the model's main runs, so any that stays shuts the face, and limits the growth by assumption. A lack of deposition by the precursor alone, or a window's upper end, is therefore no sign that it's stable. In the other limit, if its carbon can also become graphite with no barrier, which may be too easy, the precursor alone first goes on depositing at 50 °C in rev-vdW-DF2. Only bare C atoms and chains become graphite, so any other fragments can jam the face, and delay that by over 100 K. Near or below the simulated amounts of Al(CH3)*, DFT's layers rebuild the face or react, so their saturation is unsure, and a real face may go on reacting.", "rev-vdW-DF2": 0.0, "r²SCAN+rVV10": 0.0, "optB88-vdW": 0.0, "RPBE": 0.0}, {"member": "Ni(EtCp)2", "note": "Any metal from the precursor by itself grows at this compound face's rates, though it would soon cover the face, so such growth may be false. The precursor's carbon has no sink in the model's main runs, so any that stays shuts the face, and limits the growth by assumption. A lack of deposition by the precursor alone, or a window's upper end, is therefore no sign that it's stable. In the other limit, if its carbon can also become graphite with no barrier, which may be too easy, the precursor alone first goes on depositing at 225 °C in rev-vdW-DF2. Only bare C atoms and chains become graphite, so any other fragments can jam the face, and delay that by over 100 K. Near or below the simulated amounts of Al(CH3)*, DFT's layers rebuild the face or react, so their saturation is unsure, and a real face may go on reacting.", "rev-vdW-DF2": 0.0, "r²SCAN+rVV10": 0.0, "optB88-vdW": 0.0, "RPBE": 0.0}, {"member": "Ni(Me-amd)2", "note": "Any metal from the precursor by itself grows at this compound face's rates, though it would soon cover the face, so such growth may be false. As the precursor lands, a ligand already lets go of much of its hold on the metal, so its binding includes that, and its first barriers aren't those of the whole molecule. Whether a search finds such a form is partly chance, and can make similar precursors' binding differ by over 2 eV. The precursor's carbon has no sink in the model's main runs, so any that stays shuts the face, and limits the growth by assumption. A lack of deposition by the precursor alone, or a window's upper end, is therefore no sign that it's stable. In the other limit, if its carbon can also become graphite with no barrier, which may be too easy, the precursor alone first goes on depositing at 75 °C in rev-vdW-DF2. Only bare C atoms and chains become graphite, so any other fragments can jam the face, and delay that by over 100 K. Near or below the simulated amounts of Al(CH3)*, DFT's layers rebuild the face or react, so their saturation is unsure, and a real face may go on reacting.", "rev-vdW-DF2": 0.0, "r²SCAN+rVV10": 0.0, "optB88-vdW": 0.0, "RPBE": 0.0}, {"member": "Ni(PF3)4", "note": "Near or below the simulated amounts of Al(CH3)*, DFT's layers rebuild the face or react, so their saturation is unsure, and a real face may go on reacting.", "rev-vdW-DF2": 0.0, "r²SCAN+rVV10": 0.0, "optB88-vdW": 0.0, "RPBE": 0.0}, {"member": "Ni(acac)2", "note": "The precursor's carbon has no sink in the model's main runs, so any that stays shuts the face, and limits the growth by assumption. A lack of deposition by the precursor alone, or a window's upper end, is therefore no sign that it's stable. In the other limit, if its carbon can also become graphite with no barrier, which may be too easy, the precursor alone still stops up to 650 °C in rev-vdW-DF2. Other residues, or fragments that don't reach bare C, can still shut the face, so that is no sign of stability either. Near or below the simulated amounts of Al(CH3)* and O*, DFT's layers rebuild the face or react, so their saturation is unsure, and a real face may go on reacting.", "rev-vdW-DF2": 0.0, "r²SCAN+rVV10": 0.0, "optB88-vdW": 0.0, "RPBE": 0.0}, {"member": "Ni(dmap)2", "note": "Any metal from the precursor by itself grows at this compound face's rates, though it would soon cover the face, so such growth may be false. The precursor's carbon has no sink in the model's main runs, so any that stays shuts the face, and limits the growth by assumption. A lack of deposition by the precursor alone, or a window's upper end, is therefore no sign that it's stable. In the other limit, if its carbon can also become graphite with no barrier, which may be too easy, the precursor alone first goes on depositing at 75 °C in rev-vdW-DF2. Only bare C atoms and chains become graphite, so any other fragments can jam the face, and delay that by over 100 K. Near or below the simulated amounts of Al(CH3)*, DFT's layers rebuild the face or react, so their saturation is unsure, and a real face may go on reacting.", "rev-vdW-DF2": 0.0, "r²SCAN+rVV10": 0.0, "optB88-vdW": 0.0, "RPBE": 0.0}, {"member": "Ni(iPr-amd)2", "note": "As the precursor lands, a ligand already lets go of much of its hold on the metal, so its binding includes that, and its first barriers aren't those of the whole molecule. Whether a search finds such a form is partly chance, and can make similar precursors' binding differ by over 2 eV. The precursor's carbon has no sink in the model's main runs, so any that stays shuts the face, and limits the growth by assumption. A lack of deposition by the precursor alone, or a window's upper end, is therefore no sign that it's stable. In the other limit, if its carbon can also become graphite with no barrier, which may be too easy, the precursor alone first goes on depositing at 450 °C in rev-vdW-DF2. Only bare C atoms and chains become graphite, so any other fragments can jam the face, and delay that by over 100 K. Near or below the simulated amounts of Al(CH3)*, DFT's layers rebuild the face or react, so their saturation is unsure, and a real face may go on reacting.", "rev-vdW-DF2": 0.0, "r²SCAN+rVV10": 0.0, "optB88-vdW": 0.0, "RPBE": 0.0}, {"member": "Ni(iPr-dad)2", "note": "The precursor's carbon has no sink in the model's main runs, so any that stays shuts the face, and limits the growth by assumption. A lack of deposition by the precursor alone, or a window's upper end, is therefore no sign that it's stable. In the other limit, if its carbon can also become graphite with no barrier, which may be too easy, the precursor alone first goes on depositing at 500 °C in rev-vdW-DF2. Only bare C atoms and chains become graphite, so any other fragments can jam the face, and delay that by over 100 K. Near or below the simulated amounts of Al(CH3)*, DFT's layers rebuild the face or react, so their saturation is unsure, and a real face may go on reacting.", "rev-vdW-DF2": 0.0, "r²SCAN+rVV10": 0.0, "optB88-vdW": 0.0, "RPBE": 0.0}, {"member": "Ni(tmeda)Cl2", "note": "The precursor's carbon has no sink in the model's main runs, so any that stays shuts the face, and limits the growth by assumption. A lack of deposition by the precursor alone, or a window's upper end, is therefore no sign that it's stable. In the other limit, if its carbon can also become graphite with no barrier, which may be too easy, the precursor alone first goes on depositing at 425 °C in rev-vdW-DF2. Only bare C atoms and chains become graphite, so any other fragments can jam the face, and delay that by over 100 K. Each functional takes free Ni(tmeda)Cl2 at its own lowest spin, with 0 unpaired electrons in rev-vdW-DF2, but 2 in r²SCAN+rVV10 and 2 in RPBE. On the face they all began from rev-vdW-DF2's spin, so one that favours another may bind it too weakly, by up to several tenths of an eV. Near or below the simulated amounts of Al(CH3)*, DFT's layers rebuild the face or react, so their saturation is unsure, and a real face may go on reacting.", "rev-vdW-DF2": 0.0, "r²SCAN+rVV10": 0.0, "optB88-vdW": 0.0, "RPBE": 0.0}, {"member": "NiCl2", "note": "For this halide the functionals may err downhill. rev-vdW-DF2's enthalpy of NiCl2(g) → Ni(s) + Cl2(g) at 25 °C is 0.29 eV, 63% under CCSD(T)'s 0.78 (which uses the metal's measured sublimation), and optB88-vdW's is near it. So their growth, above all by the precursor alone, may be false or begin too cold. Any metal from the precursor by itself grows at this compound face's rates, though it would soon cover the face, so such growth may be false. In rev-vdW-DF2 NiCl2's dose is over 10,000 times its vapour pressure at 50 to 275 °C, so it would probably just condense there. The model doesn't let it, so any growth there may be false. In rev-vdW-DF2 at 275 to 400 °C a dose converts or removes nearly all of the main solid in the one layer within reach, so with a deeper reach it might go on. Near or below the simulated amounts of Al(CH3)*, DFT's layers rebuild the face or react, so their saturation is unsure, and a real face may go on reacting.", "rev-vdW-DF2": 0.0, "r²SCAN+rVV10": 0.0, "optB88-vdW": 0.0, "RPBE": 0.0}, {"member": "NiCp(NO)", "note": "The precursor's carbon has no sink in the model's main runs, so any that stays shuts the face, and limits the growth by assumption. A lack of deposition by the precursor alone, or a window's upper end, is therefore no sign that it's stable. In the other limit, if its carbon can also become graphite with no barrier, which may be too easy, the precursor alone still stops up to 650 °C in rev-vdW-DF2. Other residues, or fragments that don't reach bare C, can still shut the face, so that is no sign of stability either. Near or below the simulated amounts of Al(CH3)*, DFT's layers rebuild the face or react, so their saturation is unsure, and a real face may go on reacting.", "rev-vdW-DF2": 0.0, "r²SCAN+rVV10": 0.0, "optB88-vdW": 0.0, "RPBE": 0.0}], "agreement": {"margin": 25.0, "all methods but RPBE": {"on_each_member's_sign": {"agree": 0, "disagree": 0, "too_close_to_tell": 13}, "on_each_pair's_order": {"agree": 0, "disagree": 0, "too_close_to_tell": 78}}, "all methods": {"on_each_member's_sign": {"agree": 0, "disagree": 0, "too_close_to_tell": 13}, "on_each_pair's_order": {"agree": 0, "disagree": 0, "too_close_to_tell": 78}}, "r²SCAN+rVV10 against rev-vdW-DF2": {"on_each_member's_sign": {"agree": 0, "disagree": 0, "too_close_to_tell": 13}, "on_each_pair's_order": {"agree": 0, "disagree": 0, "too_close_to_tell": 78}, "mean_difference": 0.0, "mean_absolute_difference_as_percent_of_the_mean_size": null, "mean_absolute_difference_in_changes_between_members_as_percent_of_their_mean_size": null}, "optB88-vdW against rev-vdW-DF2": {"on_each_member's_sign": {"agree": 0, "disagree": 0, "too_close_to_tell": 13}, "on_each_pair's_order": {"agree": 0, "disagree": 0, "too_close_to_tell": 78}, "mean_difference": 0.0, "mean_absolute_difference_as_percent_of_the_mean_size": null, "mean_absolute_difference_in_changes_between_members_as_percent_of_their_mean_size": null}, "RPBE against rev-vdW-DF2": {"on_each_member's_sign": {"agree": 0, "disagree": 0, "too_close_to_tell": 13}, "on_each_pair's_order": {"agree": 0, "disagree": 0, "too_close_to_tell": 78}, "mean_difference": 0.0, "mean_absolute_difference_as_percent_of_the_mean_size": null, "mean_absolute_difference_in_changes_between_members_as_percent_of_their_mean_size": null}}}]}